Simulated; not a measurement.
{"formula": "Sc8IrAu2", "space_group": "C2/m", "property": "magnetic ground state among collinear orders", "method": {"name": "r²SCAN", "program": "dft", "known_error": "On metals with no moment on V to Ni or in an f shell in our tests, it told rightly whether a magnet has a net moment or is an antiferromagnet in 4 of 7, gave moments to 7 of 18 that have no magnetic order, and made weak magnets' moments several times too large. Its competing phases and elements may have used any of our builds. Put on one zero, their energies agreed within 0.13 meV per atom in nine of ten, but about one magnetic run in fifty ended in another state."}, "notes": ["The moments are spins alone, and a site's is that within a sphere whose radius is about 0.4 of its atom's shortest bond.", "A label such as Sc1 counts that element's sites, in the structure's order.", "The values with spin–orbit coupling rest on a further run, with no atom moved and the spins started along c. All the others leave it out.", "The polarisation is averaged over about 0.1 eV.", "r²SCAN can give a metal moments that are too large, or that the real one lacks, and can choose the wrong order."], "caution": "Some of these results are doubtful; see the notes after them.", "structure": {"cell": {"a": 16.013, "b": 4.795, "c": 6.412, "beta": 109.12}, "sites": [["Sc", "4i", 0.0938, 0, 0.4399], ["Sc", "4i", 0.162, 0, 0.9601], ["Sc", "4i", 0.3035, 0, 0.7067], ["Sc", "4i", 0.4744, 0, 0.2131], ["Ir", "2a", 0, 0, 0], ["Au", "4i", 0.3172, 0, 0.2985]], "relaxed_in": "r²SCAN", "starting_structure": "a guess, made by putting other elements into a known structure and scaling its cell"}, "values": {"magnetic_order": "ferromagnetic", "kind_of_order_is_decided_in_this_method": false, "net_moment_μB_per_formula_unit": 0.94, "magnetisation_T": 0.047, "site_moments_μB": {"Sc1": 0.18, "Sc4": 0.09}, "spin_polarisation_at_fermi_level_percent": 66, "with_spin_orbit": {"sizes_of_spin_moments_μB": {"Sc": {"from": 0.01, "to": 0.19}}, "net_spin_moment_μB_per_formula_unit": 0.96}, "without_it_on_the_same_k_points": {"sizes_of_spin_moments_μB": {"Sc": {"from": 0.01, "to": 0.18}}, "net_spin_moment_μB_per_formula_unit": 0.94}, "list_of_orders": [{"order": "parallel spins", "energy_meV_per_magnetic_atom": 0}, {"order": "spins opposed in none of the Sc1–Sc1 pairs at 4.79 Å, all at 5.37 Å, none at 5.45 Å and none at 7.26 Å", "energy_meV_per_magnetic_atom": 2.3}, {"order": "spins opposed in none of the Sc1–Sc1 pairs at 4.79 Å, none at 5.37 Å, all at 5.45 Å and all at 7.26 Å", "energy_meV_per_magnetic_atom": 4.8}, {"order": "spins opposed in none of the Sc1–Sc1 pairs at 4.79 Å, all at 5.37 Å, all at 5.45 Å and all at 7.26 Å", "energy_meV_per_magnetic_atom": 5.4}]}, "ground_state": {"method": "r²SCAN", "program": "dft", "energy_above_hull_meV_per_atom": 10}, "notes_on_the_results": {"notes": ["By their coarse meshes of k-points, the list's energies can be several meV off.", "The magnetic order is undecided, since the lowest states are too close to rank with confidence. One of them has opposed spins and no net moment, and the values are for another.", "This is the lowest state found from 14 collinear starts. The list's distances and energies, per magnetic atom, are from rougher runs with fewer k-points, on the structure relaxed from parallel spins. With the full k-points, and relaxed only where that promised a gain, the best other state lies 3.1 meV per magnetic atom higher. The list leaves out further states, from +8.5 up. The atoms that count as magnetic here are 1/4 of the Sc."]}}